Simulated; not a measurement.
{"material": "Pnma Sr₂Si(001) on P-4m2 InGaP₂(001) [zincblende (100)]", "family": "junctions of semiconductors and insulators", "design": {"substrate": "InGaP2", "film": "Sr2Si", "fit": 1}, "method": "One abrupt interface between two stoichiometric slabs in vacuum, at 0 K, with the film strained to the substrate. Indices are on the axes of each space group's standard setting. Each crystal was relaxed beforehand in r²SCAN+rVV10 in VASP. The learned potential PET-MAD ranked its faces and endings, and with D3 chose the arrangement, and but for magnetic metals and some other magnets set the film's thinning and inner displacements and each slab's far face, which DFT holds as they are. r²SCAN+rVV10 in our DFT code (PAW, 480 eV, dipole correction) relaxed up to 6 Å on each side of the interface, and the same atoms of each slab alone, for up to three pairs of endings. The values are those of the pair with the highest work of separation less the cost of its two cuts, which is the potential's less what the bare slabs gain in DFT. Band edges are those of the unstrained bulk crystals in HSE06, plus any spin–orbit shift from r²SCAN in VASP, lined up by the atoms' potentials in each slab's middle, and followed to the interface along any field there.", "check_against_measurements": {"summary": "The valence offsets were compared with published measurements on 103 pairs, whatever face was measured, and the conduction offsets on 40, many of them derived from measured gaps. They were 0.91 and 0.93 eV off (root mean square). Half of the valence offsets were within 0.38 eV, but 19 missed by over 1 eV, and the worst by 3.9 eV. Sorted afterwards, those with a face that is said to be made neutral by a partly filled plane, or with a warning of a field, did no better than predicting no change, and those with a gap of over 6 eV were about 1.2 eV off. The work and the dipole are unchecked. About a fifth of the library was added after this comparison: most of its magnets, ordered alloys and semimetals, every crystal of over 24 atoms, and those with Pr, Nd or a noble gas.", "properties": {"valence offset": {"bar": "missed, with a mean error in a change of 0.92 eV, against a bar of 0.35 and 1.76 for predicting no change", "least_change_taken_as_resolved": "0.95 eV"}, "conduction offset": {"bar": "missed, with a mean error in a change of 0.70 eV, against a bar of 0.35 and 1.42 for predicting no change", "least_change_taken_as_resolved": "0.95 eV"}}}, "warnings": ["Under this face, InGaP₂'s ordered cell has planes with unlike shares of In and Ga, where a random alloy's are alike. So its bare levels and the values belong to this ordering and ending, and needn't be the alloy's.", "InGaP₂ is a small ordered cell, which stands for a crystal whose mixed atoms are usually disordered. Its gap and band edges may differ from a random one's by a few tenths of an eV.", "Nothing tests how far the two crystals would react in time, or whether this interface could be grown. Other faces, endings or oxygen contents can give very different values."], "caution": "Some of these results are doubtful; see the notes after them.", "substrate": {"formula": "InGaP2", "space_group": "P-4m2", "lattice_lengths_A": [3.985, 3.985, 5.709], "face": "(001)", "cells_in_the_ending": 2, "outer_planes_before_relaxing": "Ga, P₂ at 1.3 Å, In₂ at 2.9 Å", "on_the_relaxed_bare_face": "each element's outermost atom lies at a depth of 0.0 Å for Ga, 0.1 Å for P and 1.7 Å for In", "hse06_gap_eV": 1.78, "r2scan_rvv10_gap_without_spin_orbit_coupling_eV": 1.39, "spin_orbit_coupling_included": true, "bare_ionisation_energy_eV": 5.34, "bare_electron_affinity_eV": 3.56}, "film": {"formula": "Sr2Si", "space_group": "Pnma", "lattice_lengths_A": [8.091, 5.12, 9.56], "face": "(001)", "cells_in_the_ending": 1, "outer_planes_before_relaxing": "Sr, SrSi at 0.8 Å, SrSi at 2.5 Å", "on_the_relaxed_bare_face": "each element's outermost atom lies at a depth of 0.0 Å for Sr and 0.8 Å for Si", "note": "The lattice lengths are the unstrained crystal's, and the bare levels the strained film's.", "hse06_gap_eV": 0.79, "r2scan_rvv10_gap_without_spin_orbit_coupling_eV": 0.59, "spin_orbit_coupling_included": true, "bare_ionisation_energy_eV": 2.78, "bare_electron_affinity_eV": 1.98}, "fit": "3 cells of Sr₂Si(001) on 8 of InGaP₂(001), with [100] along [010], in 127.0 Å² and 218 atoms; the film is strained by +3.8% and −1.5% in the plane and −0.9% along its normal", "values": {"valence_offset_eV": 0.37, "conduction_offset_eV": -0.62, "work_of_separation_J_per_m2": 1.38, "shortest_distance_across_A": 2.39, "interface_dipole_eV": -2.19, "alignment": "straddling (type I), with the lower conduction edge in Sr₂Si and the higher valence edge in Sr₂Si"}, "standard_errors": {}, "definitions": {"valence_offset_eV": "The film's valence edge less the substrate's.", "conduction_offset_eV": "The film's conduction edge less the substrate's.", "work_of_separation_J_per_m2": "The energy to part the interface into two relaxed slabs, with the film still strained.", "shortest_distance_across_A": "The shortest distance between an atom of the substrate and one of the film.", "interface_dipole_eV": "How far joining raises the film's levels against the substrate's, from where a common vacuum level puts them."}, "search": ["the learned potential PET-MAD, with D3's dispersion, relaxed 32 placings of 2 pairs of endings, and has a work of separation of 1.48 J/m² for this one", "InGaP₂(001) is made neutral by a partly filled outer plane, and ends, before relaxing and in 2 cells of its face, in Ga, P₂ at 1.3 Å, In₂ at 2.9 Å", "Sr₂Si ends, before relaxing and in one cell of its face, in Sr, SrSi at 0.8 Å, SrSi at 2.5 Å", "InGaP₂'s indices are on its ordered cell's axes, and its (001) is the (100) face of its parent zincblende"], "other_endings": ["in the same DFT with InGaP₂ ending in In, P₂ at 1.5 Å, Ga₂ at 2.9 Å, which ranks 0.16 J/m² behind: valence offset +0.56 eV, conduction offset −0.43 eV, dipole −1.57 eV and work of separation 1.29 J/m², with a bare ionisation energy of 4.91 eV for InGaP₂ and Si–In nearest across (its joined cell's furthest atom, of In, moved 2.79 Å; less sure, for next to no gap in the joined cell, a rearranged joined cell and the start of a reaction or of mixing)"], "bonding": "shortest distance across 2.39 Å (Si–Ga, the film's atom first); contacts within 1.17 times their covalent radii and 0.7 Å of both atoms' shortest: Si–Ga 2.4 per nm² at 2.39–2.42 Å, Sr–P 11.0 per nm² at 2.82–3.50 Å, Sr–Ga 2.4 per nm² at 3.13–3.23 Å, Sr–In 1.6 per nm² at 3.61 Å", "structure": {"cell_A": [[0.0, 7.969, 0.0], [-15.939, 0.0, 0.0], [0.0, 0.0, 60.48]], "symbols": "Ga P P In In P P Ga Ga P P In In P P Ga Ga P P In In P P Ga Ga P P In In P P Ga Ga P P In In P P Ga Ga P P In In P P Ga Ga P P In In P P Ga Ga P P In In P P Ga Ga P P In In P P Ga Ga P P In In P P Ga Ga P P In In P P Ga Ga P P In In P P Ga Ga P P In In P P Ga Ga P P In In P P Ga Ga P P In In P P Ga Ga P P In In P P Ga Sr Si Sr Sr Si Sr Sr Si Sr Sr Si Sr Sr Si Sr Sr Si Sr Sr Si Sr Sr Si Sr Sr Si Sr Sr Si Sr Sr Si Sr Sr Si Sr Sr Si Sr Sr Si Sr Sr Si Sr Sr Si Sr Sr Si Sr Sr Si Sr Sr Si Sr Sr Si Sr Sr Si Sr Sr Si Sr Sr Si Sr Sr Si Sr Sr Si Sr Sr Si Sr Sr Si Sr Sr Si Sr Sr Si Sr Sr Si Sr", "substrate_atoms": 128, "positions_from_the_learned_potential_A": [[-9.96, 5.98, 7.87], [-5.98, 4.18, 7.96], [-9.96, 3.79, 7.96], [-7.97, 7.97, 9.6], [-7.97, 3.98, 9.6], [-7.97, 5.97, 11.16], [-7.97, 1.99, 11.16], [-9.96, 5.98, 12.45], [-9.96, 1.99, 12.45], [-5.98, 3.98, 13.76], [-9.96, 3.98, 13.76], [-7.97, 0.0, 15.31], [-7.97, 3.98, 15.31], [-7.97, 5.98, 16.86], [-7.97, 1.99, 16.86], [-9.96, 5.98, 18.16], [-9.96, 1.99, 18.16], [-5.98, 3.98, 19.47], [-9.96, 3.98, 19.47], [-7.97, 0.0, 21.02], [-7.97, 3.98, 21.02], [-7.97, 5.98, 22.57], [-7.97, 1.99, 22.57], [-9.96, 5.98, 23.87], [-9.96, 1.99, 23.87], [-5.98, 4.02, 25.15], [-9.97, 4.0, 25.14], [-8.0, 0.03, 26.73], [-7.99, 4.1, 26.68], [-8.05, 6.03, 28.43], [-7.72, 2.13, 28.21], [-9.63, 1.73, 29.4], [-13.95, 1.99, 7.87], [-9.96, 0.19, 7.96], [-13.94, 7.78, 7.96], [-11.95, 3.98, 9.6], [-11.95, 7.97, 9.6], [-11.95, 1.99, 11.16], [-11.96, 5.97, 11.16], [-13.95, 1.99, 12.45], [-13.95, 5.98, 12.45], [-9.96, 0.0, 13.76], [-13.95, 0.0, 13.76], [-11.95, 3.98, 15.31], [-11.95, 0.0, 15.31], [-11.95, 1.99, 16.86], [-11.95, 5.98, 16.86], [-13.95, 1.99, 18.16], [-13.95, 5.98, 18.16], [-9.96, 0.0, 19.47], [-13.95, 0.0, 19.47], [-11.95, 3.98, 21.02], [-11.95, 0.0, 21.02], [-11.95, 1.99, 22.57], [-11.95, 5.98, 22.57], [-13.95, 1.99, 23.87], [-13.95, 5.98, 23.87], [-9.97, 7.96, 25.17], [-13.94, 0.01, 25.2], [-11.91, 3.83, 26.71], [-11.94, 7.91, 26.76], [-11.77, 1.9, 28.43], [-12.03, 5.83, 28.27], [-13.95, 6.79, 29.25], [-1.99, 5.98, 7.87], [-13.95, 4.18, 7.96], [-1.99, 3.79, 7.96], [-0.0, 7.97, 9.6], [-0.0, 3.98, 9.6], [-15.94, 5.97, 11.16], [-0.0, 1.99, 11.16], [-1.99, 5.98, 12.45], [-1.99, 1.99, 12.45], [-13.95, 3.98, 13.76], [-1.99, 3.98, 13.76], [0.0, 0.0, 15.31], [0.0, 3.98, 15.31], [0.0, 5.98, 16.86], [0.0, 1.99, 16.86], [-1.99, 5.98, 18.16], [-1.99, 1.99, 18.16], [-13.95, 3.98, 19.47], [-1.99, 3.98, 19.47], [0.0, 0.0, 21.02], [0.0, 3.98, 21.02], [0.0, 5.98, 22.57], [0.0, 1.99, 22.57], [-1.99, 5.98, 23.87], [-1.99, 1.99, 23.87], [-13.95, 3.93, 25.19], [-1.99, 4.0, 25.14], [-0.01, 7.91, 26.77], [-0.04, 3.83, 26.71], [-15.87, 5.83, 28.26], [-0.19, 1.9, 28.43], [-2.32, 1.74, 29.4], [-5.98, 1.99, 7.87], [-1.99, 0.19, 7.96], [-5.98, 7.78, 7.96], [-3.99, 3.98, 9.6], [-3.99, 7.97, 9.6], [-3.98, 1.99, 11.16], [-3.99, 5.97, 11.16], [-5.98, 1.99, 12.45], [-5.98, 5.98, 12.45], [-1.99, 0.0, 13.76], [-5.98, 0.0, 13.76], [-3.98, 3.98, 15.31], [-3.98, 0.0, 15.31], [-3.98, 1.99, 16.86], [-3.98, 5.98, 16.86], [-5.98, 1.99, 18.16], [-5.98, 5.98, 18.16], [-1.99, 0.0, 19.47], [-5.98, 0.0, 19.47], [-3.98, 3.98, 21.02], [-3.98, 0.0, 21.02], [-3.98, 1.99, 22.57], [-3.98, 5.98, 22.57], [-5.98, 1.99, 23.87], [-5.98, 5.98, 23.87], [-1.98, 7.96, 25.18], [-5.98, 7.96, 25.18], [-3.96, 4.11, 26.68], [-3.96, 0.03, 26.74], [-4.23, 2.14, 28.21], [-3.9, 6.03, 28.44], [-5.98, 4.96, 29.08], [-8.64, 6.7, 52.61], [-5.99, 5.08, 51.82], [-5.99, 2.0, 51.99], [-8.64, 4.17, 50.25], [-8.65, 1.0, 50.25], [-5.99, 6.99, 49.41], [-5.98, 2.95, 48.0], [-8.64, 5.03, 47.24], [-8.64, 0.25, 47.08], [-5.98, 5.77, 45.56], [-5.99, 1.0, 45.4], [-8.64, 3.15, 44.64], [-8.64, 7.14, 43.26], [-5.99, 4.98, 42.5], [-5.99, 1.79, 42.34], [-8.64, 4.24, 40.82], [-8.64, 1.05, 40.66], [-5.99, 6.86, 39.91], [-5.98, 2.88, 38.52], [-8.64, 5.03, 37.77], [-8.64, 0.25, 37.6], [-5.98, 5.77, 36.08], [-5.99, 1.0, 35.92], [-8.79, 3.11, 35.0], [-8.61, 7.0, 33.84], [-5.98, 5.0, 33.07], [-5.98, 1.79, 32.96], [-8.29, 4.23, 31.02], [-8.76, 1.08, 31.56], [-5.98, 0.18, 29.72], [-13.95, 6.7, 52.61], [-11.3, 5.08, 51.82], [-11.31, 2.0, 51.99], [-13.96, 4.17, 50.25], [-13.96, 1.0, 50.25], [-11.3, 6.99, 49.41], [-11.29, 2.95, 48.0], [-13.95, 5.03, 47.24], [-13.95, 0.25, 47.08], [-11.3, 5.77, 45.56], [-11.3, 1.0, 45.4], [-13.95, 3.15, 44.64], [-13.95, 7.14, 43.26], [-11.3, 4.98, 42.5], [-11.3, 1.79, 42.34], [-13.95, 4.24, 40.82], [-13.95, 1.05, 40.66], [-11.3, 6.86, 39.91], [-11.3, 2.88, 38.52], [-13.95, 5.03, 37.77], [-13.95, 0.25, 37.6], [-11.3, 5.77, 36.08], [-11.3, 1.0, 35.92], [-13.94, 3.01, 35.32], [-13.96, 6.35, 33.37], [-11.08, 4.88, 33.08], [-11.51, 1.81, 32.74], [-13.94, 3.44, 29.81], [-13.96, 0.33, 31.09], [-10.93, 6.89, 30.63], [-3.33, 6.7, 52.61], [-0.67, 5.08, 51.82], [-0.68, 2.0, 51.99], [-3.33, 4.17, 50.25], [-3.34, 1.0, 50.25], [-0.68, 6.99, 49.41], [-0.67, 2.95, 48.0], [-3.33, 5.03, 47.24], [-3.33, 0.25, 47.08], [-0.67, 5.77, 45.56], [-0.67, 1.0, 45.4], [-3.33, 3.15, 44.64], [-3.33, 7.14, 43.26], [-0.67, 4.98, 42.5], [-0.67, 1.79, 42.34], [-3.33, 4.24, 40.82], [-3.33, 1.05, 40.66], [-0.67, 6.86, 39.91], [-0.67, 2.88, 38.52], [-3.33, 5.03, 37.77], [-3.33, 0.25, 37.6], [-0.67, 5.77, 36.08], [-0.67, 1.0, 35.92], [-3.17, 3.11, 35.0], [-3.34, 7.0, 33.84], [-0.9, 4.88, 33.08], [-0.45, 1.82, 32.73], [-3.68, 4.23, 31.03], [-3.2, 1.09, 31.56], [-1.04, 6.89, 30.62]], "relaxed_positions_A": [[-9.96, 5.98, 7.87], [-5.98, 4.18, 7.96], [-9.96, 3.79, 7.96], [-7.97, 7.97, 9.6], [-7.97, 3.98, 9.6], [-7.97, 5.97, 11.16], [-7.97, 1.99, 11.16], [-9.96, 5.98, 12.45], [-9.96, 1.99, 12.45], [-5.98, 3.98, 13.76], [-9.96, 3.98, 13.76], [-7.97, 0.0, 15.31], [-7.97, 3.98, 15.31], [-7.97, 5.98, 16.86], [-7.97, 1.99, 16.86], [-9.96, 5.98, 18.16], [-9.96, 1.99, 18.16], [-5.98, 3.98, 19.47], [-9.96, 3.98, 19.47], [-7.97, 0.0, 21.02], [-7.97, 3.98, 21.02], [-7.97, 5.98, 22.57], [-7.97, 1.99, 22.57], [-9.96, 5.98, 23.87], [-9.96, 1.99, 23.87], [-5.98, 4.02, 25.16], [-9.97, 4.0, 25.15], [-7.99, 0.04, 26.75], [-8.0, 4.11, 26.69], [-8.07, 6.03, 28.44], [-7.73, 2.15, 28.23], [-9.65, 1.72, 29.4], [-13.95, 1.99, 7.87], [-9.96, 0.19, 7.96], [-13.94, 7.78, 7.96], [-11.95, 3.98, 9.6], [-11.95, 7.97, 9.6], [-11.95, 1.99, 11.16], [-11.96, 5.97, 11.16], [-13.95, 1.99, 12.45], [-13.95, 5.98, 12.45], [-9.96, 0.0, 13.76], [-13.95, 0.0, 13.76], [-11.95, 3.98, 15.31], [-11.95, 0.0, 15.31], [-11.95, 1.99, 16.86], [-11.95, 5.98, 16.86], [-13.95, 1.99, 18.16], [-13.95, 5.98, 18.16], [-9.96, 0.0, 19.47], [-13.95, 0.0, 19.47], [-11.95, 3.98, 21.02], [-11.95, 0.0, 21.02], [-11.95, 1.99, 22.57], [-11.95, 5.98, 22.57], [-13.95, 1.99, 23.87], [-13.95, 5.98, 23.87], [-9.97, 7.96, 25.19], [-13.95, 0.01, 25.21], [-11.92, 3.8, 26.71], [-11.94, 7.91, 26.77], [-11.79, 1.89, 28.44], [-12.02, 5.81, 28.25], [-13.95, 6.79, 29.21], [-1.99, 5.98, 7.87], [-13.95, 4.18, 7.96], [-1.99, 3.79, 7.96], [-0.0, 7.97, 9.6], [-0.0, 3.98, 9.6], [-15.94, 5.97, 11.16], [-0.0, 1.99, 11.16], [-1.99, 5.98, 12.45], [-1.99, 1.99, 12.45], [-13.95, 3.98, 13.76], [-1.99, 3.98, 13.76], [0.0, 0.0, 15.31], [0.0, 3.98, 15.31], [0.0, 5.98, 16.86], [0.0, 1.99, 16.86], [-1.99, 5.98, 18.16], [-1.99, 1.99, 18.16], [-13.95, 3.98, 19.47], [-1.99, 3.98, 19.47], [0.0, 0.0, 21.02], [0.0, 3.98, 21.02], [0.0, 5.98, 22.57], [0.0, 1.99, 22.57], [-1.99, 5.98, 23.87], [-1.99, 1.99, 23.87], [-13.95, 3.93, 25.19], [-1.99, 4.0, 25.15], [-0.01, 7.91, 26.77], [-0.04, 3.8, 26.71], [-15.87, 5.81, 28.25], [-0.16, 1.89, 28.44], [-2.31, 1.72, 29.4], [-5.98, 1.99, 7.87], [-1.99, 0.19, 7.96], [-5.98, 7.78, 7.96], [-3.99, 3.98, 9.6], [-3.99, 7.97, 9.6], [-3.98, 1.99, 11.16], [-3.99, 5.97, 11.16], [-5.98, 1.99, 12.45], [-5.98, 5.98, 12.45], [-1.99, 0.0, 13.76], [-5.98, 0.0, 13.76], [-3.98, 3.98, 15.31], [-3.98, 0.0, 15.31], [-3.98, 1.99, 16.86], [-3.98, 5.98, 16.86], [-5.98, 1.99, 18.16], [-5.98, 5.98, 18.16], [-1.99, 0.0, 19.47], [-5.98, 0.0, 19.47], [-3.98, 3.98, 21.02], [-3.98, 0.0, 21.02], [-3.98, 1.99, 22.57], [-3.98, 5.98, 22.57], [-5.98, 1.99, 23.87], [-5.98, 5.98, 23.87], [-1.99, 7.96, 25.19], [-5.98, 7.96, 25.2], [-3.96, 4.11, 26.69], [-3.96, 0.05, 26.76], [-4.22, 2.15, 28.23], [-3.89, 6.04, 28.44], [-5.98, 5.02, 29.08], [-8.64, 6.68, 52.61], [-5.98, 5.06, 51.82], [-5.99, 1.98, 52.0], [-8.64, 4.14, 50.26], [-8.65, 0.98, 50.26], [-5.99, 6.97, 49.41], [-5.98, 2.93, 48.0], [-8.64, 5.01, 47.24], [-8.64, 0.23, 47.08], [-5.98, 5.75, 45.56], [-5.98, 0.97, 45.4], [-8.64, 3.13, 44.65], [-8.64, 7.11, 43.26], [-5.98, 4.96, 42.51], [-5.98, 1.77, 42.35], [-8.64, 4.22, 40.83], [-8.64, 1.02, 40.66], [-5.98, 6.84, 39.91], [-5.98, 2.85, 38.52], [-8.64, 5.01, 37.77], [-8.64, 0.23, 37.61], [-5.98, 5.75, 36.09], [-5.98, 0.97, 35.93], [-8.79, 3.09, 35.01], [-8.63, 6.99, 33.84], [-5.98, 5.0, 33.06], [-5.98, 1.79, 32.98], [-8.31, 4.2, 31.01], [-8.76, 1.08, 31.56], [-5.98, 0.21, 29.75], [-13.95, 6.68, 52.61], [-11.3, 5.06, 51.82], [-11.3, 1.98, 52.0], [-13.95, 4.14, 50.26], [-13.96, 0.98, 50.26], [-11.3, 6.97, 49.41], [-11.29, 2.93, 48.0], [-13.95, 5.01, 47.24], [-13.95, 0.23, 47.08], [-11.29, 5.75, 45.56], [-11.29, 0.97, 45.4], [-13.95, 3.13, 44.65], [-13.95, 7.11, 43.26], [-11.29, 4.96, 42.51], [-11.29, 1.77, 42.35], [-13.95, 4.22, 40.83], [-13.95, 1.02, 40.66], [-11.3, 6.84, 39.91], [-11.29, 2.85, 38.52], [-13.95, 5.01, 37.77], [-13.95, 0.23, 37.61], [-11.29, 5.75, 36.09], [-11.29, 0.97, 35.93], [-13.95, 3.0, 35.32], [-13.95, 6.37, 33.45], [-11.06, 4.86, 33.08], [-11.52, 1.79, 32.77], [-13.94, 3.45, 29.82], [-13.95, 0.29, 31.09], [-10.94, 6.9, 30.62], [-3.33, 6.68, 52.61], [-0.67, 5.06, 51.82], [-0.68, 1.98, 52.0], [-3.33, 4.14, 50.26], [-3.34, 0.98, 50.26], [-0.67, 6.97, 49.41], [-0.66, 2.93, 48.0], [-3.32, 5.01, 47.24], [-3.33, 0.23, 47.08], [-0.67, 5.75, 45.56], [-0.67, 0.97, 45.4], [-3.33, 3.13, 44.65], [-3.33, 7.11, 43.26], [-0.67, 4.96, 42.51], [-0.67, 1.77, 42.35], [-3.33, 4.22, 40.83], [-3.33, 1.02, 40.66], [-0.67, 6.84, 39.91], [-0.67, 2.85, 38.52], [-3.32, 5.01, 37.77], [-3.33, 0.23, 37.61], [-0.67, 5.75, 36.09], [-0.67, 0.97, 35.93], [-3.18, 3.09, 35.01], [-3.34, 6.99, 33.84], [-0.91, 4.86, 33.08], [-0.44, 1.79, 32.76], [-3.66, 4.2, 31.01], [-3.2, 1.08, 31.56], [-1.02, 6.89, 30.62]], "largest_force_eV_per_A": 0.03}, "notes_on_the_results": {"warnings": ["InGaP₂'s bare levels, and so the dipole, are those of its partly filled plane, and may be far from a real surface's. So may the line-up, where the crystals hardly bond.", "The joined cell has next to no gap in r²SCAN, so the offsets depend on how the states there are filled.", "The joined cell has rearranged, moving an atom of Sr in Sr₂Si by 1.7 Å, and another search could end elsewhere.", "The crystals have begun to react or mix, and the values include that. These atoms have lost at least half of their shortest bonds to their own crystal, and are bonded to the other: 1 Sr of Sr₂Si (from Si to P)."]}, "run_times": ["structure search with the learned potential PET-MAD and D3 (218 atoms): 465 s on 16 vCPUs (AMD EPYC).", "r²SCAN+rVV10 potentials and edges of a bulk crystal in our DFT code, 2 runs (4 to 12 atoms): 5 to 6 s each on 16 vCPUs (AMD EPYC).", "HSE06 band edges of a bulk crystal in our DFT code, 2 runs (4 to 12 atoms): 8 to 10 s each on 16 vCPUs (AMD EPYC).", "r²SCAN+rVV10 relaxation of a slab in our DFT code, 5 runs (90 to 218 atoms): 74 to 1,081 s each on 16 vCPUs (Intel Xeon).", "r²SCAN+rVV10 single point of a slab in our DFT code, 2 runs (218 atoms): 272 to 309 s each on 60 vCPUs (Intel Xeon).", "r²SCAN+rVV10 single point of a slab in our DFT code, 3 runs (90 to 128 atoms): 124 to 286 s each on 16 vCPUs (Intel Xeon)."]}